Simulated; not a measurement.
{"formula": "Y5PdSb2", "space_group": "Pnma", "property": "orbital make-up of the electronic states", "method": {"name": "r²SCAN+rVV10, with Löwdin's projections of the states", "program": "our DFT code", "known_error": "In our tests on 61 crystals, our DFT code and VASP agreed within 0.05 eV on a centre and 1 point on a share nine times in ten, but another choice of orbitals often changes a share by 10 to 60% of itself, and typically moves a centre by 0.1 eV, or by 0.3 for an early metal's d and 0.7 for a metal's p."}, "notes": ["Our DFT code projects the states on free atoms' orbitals, made orthogonal by Löwdin's method, and our own script averages over energy, so counts and shares are approximate.", "A shell's centre is the mean energy of the middle 80% of its filled states, over all its element's atoms, and its marks are the means around their 10% and 90% points. Its count includes its share of the bonds, so a formally empty shell has one too.", "Energies are from the Fermi level, and states are counted down to −12 eV, or −17 for Y 4d, Sb 5s and Sb 5p. A shell may have gaps between its marks, so its centre is a mean and needn't be a level. Weight in a distant band can pull a mark far out, and the centre too.", "Densities of states are of both spins, and are converged to about 5%, except beside narrow peaks and in dips. Those at the Fermi level are averaged over about 0.1 eV, so beside a steep edge they take in its tail.", "The rest of the states lies in shells that aren't named, such as most elements' outer s, or in no orbital, as between the atoms. Most metals' empty p shells aren't projected on, so their neighbours' counts and shares take in part of that weight.", "The d shell of Y is wide enough to take in part of the neighbours' states, so its weight in the filled states and at the Fermi level can be too high.", "These states are calculated without spin–orbit coupling, which would split Sb 5p."], "caution": "The crystal's structure or ground state is in some doubt; see the notes after the results.", "values": {"filled_shells": {"Y 4d": {"electrons_per_atom": 2.1, "centre_eV": -2.01, "lower_mark_eV": -5.3, "upper_mark_eV": -0.3}, "Pd 4d": {"electrons_per_atom": 9.2, "centre_eV": -3.77, "lower_mark_eV": -4.1, "upper_mark_eV": -3.4}, "Sb 5s": {"electrons_per_atom": 1.5, "centre_eV": -9.95, "lower_mark_eV": -10.4, "upper_mark_eV": -8.9}, "Sb 5p": {"electrons_per_atom": 3.9, "centre_eV": -3.19, "lower_mark_eV": -4.5, "upper_mark_eV": -2.0}}, "states_at_the_fermi_level_per_eV_per_atom": 0.55, "mean_states_per_eV_per_atom_in_ranges_from_the_fermi_level": {"−1.5 to 0 eV": 0.56, "−0.3 to 0 eV": 0.63, "0 to 0.3 eV": 0.73, "0 to 1.5 eV": 0.86}, "shares_at_the_fermi_level_percent": {"Y 4d": 79, "Sb 5p": 4, "Pd 4d": 3, "the rest": 15}, "states_at_the_fermi_level_per_eV_per_atom_of_its_element": {"Y 4d": 0.69, "Pd 4d": 0.11, "Sb 5s": 0.008, "Sb 5p": 0.077}}, "structure": {"cell": {"a": 12.232, "b": 8.841, "c": 8.01}, "sites": [["Y", "4c", 0.0002, 0.25, 0.0402], ["Y", "4c", 0.2128, 0.25, 0.3322], ["Y", "4c", 0.3039, 0.25, 0.8589], ["Y", "8d", 0.0707, 0.0432, 0.6822], ["Pd", "4c", 0.486, 0.25, 0.0804], ["Sb", "8d", 0.1738, 0.5062, 0.061]], "relaxed_in": "r²SCAN+rVV10", "starting_structure": "a guess, made by putting other elements into another crystal's structure, and relaxing or resizing it with learned potentials"}, "ground_state": {"method": "r²SCAN+rVV10", "program": "our DFT code", "energy_above_hull_meV_per_atom": 0, "magnetic_order": "ferromagnetic", "kind_of_order_is_decided_in_this_method": false}, "notes_on_the_results": {"notes": ["Within 1.5 eV of the Fermi level the density of states, per eV and atom and averaged over about 0.1 eV, is highest (1.15) at +0.50 eV. Within 1.5 eV of the Fermi level it is lowest (0.27) at the lower end of that range.", "The remaining notes are on the crystal's structure and ground state.", "The magnetic order is undecided, since a rougher run with opposed spins, which are slight within the atomic spheres, ended near or below parallel spins and wasn't followed up. DFT often gives a metal weak moments that the real one lacks, so this one's may not be real."]}, "run_times": {"this_property": ["Our DFT code, r²SCAN+rVV10 single point with density of states, 2 runs (32 atoms, 384-point k-mesh for the density of states, spin-polarised): 10 min (60 k-points) and 21 min (210 k-points) on 16 vCPUs (Intel Xeon)."]}}